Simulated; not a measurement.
{"material": "amorphous Al₄₂Sr₄₂Si₁₆ oxide", "family": "silicate, aluminate and oxynitride glasses", "design": {"Al": 42, "Mg": 0, "Sr": 42, "La": 0, "Y": 0, "Sc": 0, "Ta": 0, "Ti": 0, "nitrogen": 0}, "nominal_atomic_percent": {"Al": 17.72, "Sr": 17.72, "Si": 6.75, "O": 57.81}, "method": "One small cell of this glass, which a learned potential quenched from the melt. r²SCAN in the DFT code relaxed the atoms without spin, in a cell whose volume the potential had set, and HSE06 was run on the result. A gap lies between a cell's highest filled and lowest empty levels at Γ, so tail and defect states count. The formation energy is from the elements' crystals and O₂ and N₂ molecules, with no correction. The quench is many orders of magnitude faster than any real melt's, and the glass has no hydrogen or pores, so a deposited film may be denser or lighter. This composition may crystallise or unmix when it is really melted.", "check_against_measurements": "None of these values has been checked against measurements.", "atoms_in_the_cell": {"Al": 14, "O": 45, "Si": 5, "Sr": 14}, "shows_crystalline_order": false, "formation_energy_ev_per_atom": -3.174, "r2scan_gap_ev": 3.722, "hse06_gap_ev": 4.721, "relaxation": {"converged": true, "steps": 5, "energy_change_ev": -0.073, "largest_force_left_ev_per_angstrom": 0.058}, "structure_from_the_learned_potential": {"cubic_cell_side_angstrom": 10.491, "positions_angstrom": {"Al": [[9.197, 10.351, 8.142], [7.546, 5.68, 7.801], [0.023, 2.266, 7.048], [0.834, 9.907, 5.849], [6.437, 2.784, 7.418], [0.164, 5.316, 7.747], [10.405, 1.733, 2.08], [5.056, 7.908, 8.403], [2.442, 7.57, 6.681], [6.193, 10.099, 8.462], [9.914, 6.163, 2.122], [2.935, 8.954, 4.081], [0.554, 9.01, 2.69], [1.855, 1.598, 4.49]], "O": [[2.712, 2.755, 5.389], [9.683, 9.62, 6.593], [6.645, 3.928, 0.687], [10.41, 0.113, 2.638], [1.2, 1.859, 8.303], [5.764, 6.375, 1.078], [7.813, 9.669, 8.906], [0.147, 1.918, 0.323], [3.174, 4.445, 3.021], [9.06, 1.55, 7.672], [0.718, 8.772, 4.466], [7.305, 8.866, 4.251], [6.374, 4.842, 3.246], [7.101, 2.627, 5.795], [1.045, 6.498, 6.807], [4.709, 8.936, 3.545], [10.466, 10.196, 9.348], [6.29, 6.668, 8.596], [8.279, 5.792, 1.53], [3.122, 7.423, 5.036], [8.956, 2.475, 2.703], [7.222, 4.048, 8.384], [2.348, 0.325, 10.083], [4.137, 2.11, 2.107], [2.332, 8.807, 2.388], [6.138, 0.747, 3.883], [5.913, 1.285, 8.266], [6.489, 9.786, 1.771], [10.171, 7.848, 1.718], [0.371, 5.047, 1.138], [4.79, 3.458, 7.252], [0.434, 1.252, 5.564], [7.542, 5.991, 6.086], [10.131, 5.815, 3.809], [2.575, 0.033, 4.785], [1.901, 9.2, 7.073], [5.58, 9.057, 7.141], [3.553, 7.162, 7.974], [10.429, 3.96, 6.61], [1.008, 4.685, 9.141], [5.153, 9.165, 9.662], [1.552, 2.329, 2.811], [9.176, 5.959, 8.426], [2.58, 6.267, 0.144], [2.576, 3.664, 0.562]], "Si": [[0.933, 1.002, 9.692], [2.908, 3.143, 2.1], [6.726, 5.212, 1.695], [6.194, 9.691, 3.38], [1.63, 4.97, 0.113]], "Sr": [[4.991, 3.13, 4.619], [5.704, 7.375, 5.397], [3.49, 1.39, 7.416], [9.003, 3.9, 10.138], [1.648, 4.936, 4.901], [1.685, 8.385, 9.558], [9.314, 7.511, 5.42], [4.027, 10.293, 1.164], [3.738, 6.648, 2.22], [7.49, 8.074, 0.307], [4.873, 4.769, 9.405], [8.41, 4.229, 4.555], [6.782, 1.819, 1.792], [8.351, 0.713, 5.017]]}}, "structure_relaxed_by_dft": {"cubic_cell_side_angstrom": 10.491, "positions_angstrom": {"Al": [[9.195, 10.336, 8.144], [7.562, 5.7, 7.792], [0.018, 2.259, 7.057], [0.824, 9.902, 5.86], [6.432, 2.794, 7.414], [0.18, 5.313, 7.751], [10.41, 1.73, 2.066], [5.065, 7.913, 8.399], [2.445, 7.583, 6.679], [6.184, 10.109, 8.473], [9.909, 6.155, 2.137], [2.939, 8.97, 4.079], [0.566, 9.004, 2.69], [1.846, 1.6, 4.487]], "O": [[2.716, 2.761, 5.369], [9.684, 9.597, 6.604], [6.654, 3.933, 0.644], [10.443, 0.11, 2.608], [1.2, 1.849, 8.311], [5.765, 6.367, 1.141], [7.801, 9.673, 8.918], [0.12, 1.916, 0.304], [3.163, 4.46, 3.02], [9.051, 1.532, 7.665], [0.742, 8.773, 4.468], [7.297, 8.877, 4.229], [6.394, 4.704, 3.209], [7.092, 2.62, 5.803], [1.055, 6.498, 6.802], [4.714, 8.958, 3.537], [10.473, 10.185, 9.344], [6.292, 6.67, 8.601], [8.27, 5.783, 1.54], [3.14, 7.44, 5.039], [8.974, 2.482, 2.699], [7.232, 4.059, 8.358], [2.328, 0.327, 10.118], [4.122, 2.118, 2.106], [2.34, 8.803, 2.383], [6.138, 0.764, 3.879], [5.907, 1.3, 8.294], [6.475, 9.819, 1.765], [10.179, 7.837, 1.729], [0.359, 5.041, 1.135], [4.791, 3.459, 7.244], [0.43, 1.244, 5.569], [7.551, 6.02, 6.081], [10.126, 5.8, 3.819], [2.584, 0.048, 4.783], [1.914, 9.212, 7.077], [5.598, 9.064, 7.145], [3.564, 7.167, 7.965], [10.426, 3.953, 6.618], [1.03, 4.689, 9.143], [5.147, 9.154, 9.67], [1.544, 2.338, 2.81], [9.193, 5.958, 8.438], [2.558, 6.279, 0.166], [2.563, 3.665, 0.571]], "Si": [[0.923, 0.994, 9.693], [2.899, 3.156, 2.105], [6.729, 5.18, 1.691], [6.193, 9.716, 3.37], [1.621, 4.971, 0.125]], "Sr": [[5.01, 3.041, 4.586], [5.718, 7.397, 5.4], [3.473, 1.413, 7.4], [8.984, 3.931, 10.139], [1.641, 4.928, 4.899], [1.662, 8.389, 9.552], [9.302, 7.528, 5.383], [4.013, 10.299, 1.173], [3.729, 6.648, 2.227], [7.485, 8.086, 0.338], [4.894, 4.743, 9.379], [8.412, 4.212, 4.571], [6.806, 1.847, 1.789], [8.324, 0.706, 5.047]]}}, "run_times": ["a learned potential's quench at 7 K/ps in LAMMPS, 4 melts to a run, 4 runs (398 to 403 atoms): 3,071 to 3,199 s each on 4 vCPUs (AMD EPYC).", "a learned potential's quench of 6 small cells in LAMMPS (78 atoms): 181 s on 4 vCPUs (AMD EPYC).", "r²SCAN relaxation, 6 runs (78 to 81 atoms): 55 to 85 s each on 16 vCPUs (AMD EPYC, Intel Xeon).", "r²SCAN single point, 6 runs (78 to 81 atoms): 13 to 18 s each on 16 vCPUs (AMD EPYC, Intel Xeon).", "HSE06 single point, 6 runs (78 to 81 atoms): 30 to 51 s each on 16 vCPUs (AMD EPYC, Intel Xeon)."]}